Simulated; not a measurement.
{"title": "Native point defects in Al3Ti", "crystal": {"formula": "Al3Ti", "structure": "D022", "space group": "I4/mmm (139)", "r²SCAN conventional cell's edges in Å, and its angles": [3.825, 3.825, 8.561, 90.0, 90.0, 90.0]}, "method": "Plane-wave PAW DFT in our DFT code, in a periodic cell of 108 sites, at the perfect crystal's lattice at 0 K, with no spin–orbit coupling or zero-point energy. The learned potential PET-MAD proposed the starting structures, and gives none of the values. Structures and vibrations are r²SCAN's, without spin, with 0.25 eV of Gaussian smearing and k-points about 0.24 Å⁻¹ apart. Energies are single points on an interpolated mesh that is three times as fine, extrapolated from 0.15 eV of smearing to none, each with a search for lower electronic and magnetic states at 0.39 Å⁻¹. PBEsol and RPBE take those structures, scaled to their own volumes of the crystal. The smooth cutoff's middle is 360 eV in r²SCAN and 360 eV in the others. Each energy is corrected to zero pressure, by r²SCAN's stress and bulk modulus. The vibrations of 3 higher forms were run separately, in 5 minutes on an H100, and aren't among its listed runs.", "lab_check": "This method missed its lab check. The main method differed from the measured values of 12 energies of vacancies' formation and migration by 12% on average; 5 elements' activation energies of self-diffusion by 3% on average; 5 elements' diffusion coefficients at high temperatures by a factor of 6.9 on average (all too low); 7 tracers' activation energies in compounds by 27% on average (5 too high); and 4 tracers' diffusion coefficients in compounds by a factor of 110 on average (all too low). Those are in Al, Co, Cu, Mo, MoSi2, Ni2Si, Ni3Al, NiAl, TiAl and W, and we found no firm value for Ru, Rh or Ir. Only the compounds' tracers were outside our limits. Compounds were taken as exactly stoichiometric, though a slight excess of one element can move their energies by more than these misses.", "our_tests": "In r²SCAN, in five or six crystals of high symmetry, cells of over twice the size moved 24 single defects' formation energies by 2% on average (0.13 eV at most), and 10 vacancies' barriers by 2% (0.08 eV). One of those cells' 9 searches for an interstitial missed its lowest form, by 0.2 eV. Denser k-points moved such energies by under 1% on average, and prefactors by up to threefold. A second search, on another potential, repeated 20 of 20 defects' barriers, and VASP's single points differed on 13 by under 1% on average (0.04 eV at most). A search can still miss a lower form or route. ", "about": "Defects are dilute and in equilibrium, which a real film may be far from at 400 °C or less. All methods take their entropies from r²SCAN's classical harmonic vibrations, with any under 1.0 THz raised to that, and with an even thermal expansion to first order. Electrons' and spins' entropies are left out. A compound's formation energies are effective ones: the slope of the Arrhenius plot of a defect's number at 300 °C, at a fixed composition, which is about zero for the defect that holds an excess. An excess of either element is held in solution, though a real crystal may shed it as another phase. Lengths are in Å, volumes in Å³, charges in e and moments in μB. Bader charges are rough, and are left out where the program found their basins unstable.", "search": "Each unlike site's vacancy or antisite was shaken, and an extra atom was tried in the holes and as dumbbells. DFT relaxed the lowest few of each. A compound's vacancy may fall lower by taking in an atom of the other element, which isn't sought here. ", "supercell": [[-11.474, 0.0, 0.0], [0.0, 11.474, 0.0], [5.737, -5.737, -12.8422]], "perfect crystal, in r²SCAN": {"Al": {"mean Bader charge": -0.3, "mean Bader volume": 16.83}, "Ti": {"mean Bader charge": 0.89, "mean Bader volume": 12.22}}, "sets of far-apart defects that keep the composition, eV": {"the vacancies of one formula unit": {"r²SCAN": 8.61, "PBEsol": 8.57, "RPBE": 7.65}, "one antisite of each kind": {"r²SCAN": 2.68, "PBEsol": 2.54, "RPBE": 2.45}, "Al's vacancy and interstitial": {"r²SCAN": 4.63, "PBEsol": 4.7, "RPBE": 4.24}, "Ti's vacancy and interstitial": {"r²SCAN": 6.32, "PBEsol": 6.07, "RPBE": 5.67}}, "defects": [{"defect": "Al vacancy", "stoichiometric": {"effective formation energy, eV": {"r²SCAN": 2.38, "PBEsol": 2.37, "RPBE": 2.11}, "log10 of its share of the sites at 400 °C": {"r²SCAN": -17.3, "PBEsol": -17.2, "RPBE": -15.3}}, "0.2 at.% more Al": {"effective formation energy, eV": {"r²SCAN": 2.71, "PBEsol": 2.69, "RPBE": 2.42}, "log10 of its share of the sites at 400 °C": {"r²SCAN": -19.1, "PBEsol": -18.9, "RPBE": -16.9}}, "0.2 at.% more Ti": {"effective formation energy, eV": {"r²SCAN": 2.04, "PBEsol": 2.05, "RPBE": 1.81}, "log10 of its share of the sites at 400 °C": {"r²SCAN": -15.5, "PBEsol": -15.6, "RPBE": -13.8}}, "r²SCAN relaxation volume": -1.8, "in r²SCAN": {"parts": [{"part": "Al vacancy", "site's multiplicity and symmetry": "2, 4/mmm", "neighbours": {"Ti": "4 at 2.73", "Al": "8 at 2.84"}, "neighbours in the perfect cell": {"Ti": "4 at 2.70", "Al": "8 at 2.87"}, "neighbours' mean Bader charges": {"Ti": 0.93, "Al": -0.33}}]}, "structure": {"elements, in order": "Al80Ti27", "positions": [[-3.8244, -1.9229, -6.3939], [-1.9226, 7.6488, -6.3943], [-0.0286, 7.649, -4.2811], [0.0026, -1.913, -6.4203], [1.9125, 7.6493, -6.423], [-7.6205, 7.6498, -4.281], [-7.652, -1.9127, -6.4204], [-5.7262, 7.6492, -6.3942], [-5.7353, 9.5598, -0.0198], [-5.7364, 0.0029, -2.141], [-3.8248, 9.5516, -2.1663], [-3.8242, -0.0285, -4.2803], [-3.8246, 1.9123, -6.4227], [-1.9126, 0.0027, -6.4202], [-1.9141, 9.5595, -0.019], [-1.9125, 0.0027, -2.1408], [0.0028, 9.5611, -2.1408], [0.0085, 0.0086, -4.2806], [0.0016, 1.9125, -6.424], [1.912, 0.0015, -6.424], [-9.5617, 9.5622, -0.001], [-9.5619, 0.0018, -2.1375], [-7.6521, 9.5615, -2.1409], [-7.6581, 0.0085, -4.281], [-7.6512, 1.9122, -6.4241], [-5.7363, 0.0027, -6.4202], [-1.9144, 5.7387, -8.5423], [-1.9126, -3.8249, -10.6937], [-0.0009, 5.7361, -10.7019], [-5.7375, 1.9123, -0.001], [-5.7366, 3.8218, -2.1413], [-3.8245, 1.9126, -2.1388], [-3.8249, 3.8534, -4.2808], [-3.8249, 5.7475, -6.3943], [-1.9129, 3.8221, -6.4205], [1.9123, 5.7363, -8.5606], [1.9123, -3.8247, -10.7019], [3.8254, 5.7361, -10.702], [-1.9118, 1.9124, -0.0012], [-1.9128, 3.8222, -2.1412], [0.0016, 1.9127, -2.1376], [0.0088, 3.8169, -4.2811], [0.0027, 5.7375, -6.4205], [1.9124, 3.8231, -6.4242], [-5.7354, 5.7387, -8.5418], [-5.7371, -3.8247, -10.6936], [-3.825, 5.737, -10.6935], [-9.5619, 1.9123, 0.0107], [-9.5615, 3.823, -2.1375], [-7.6511, 1.9122, -2.1375], [-7.6577, 3.816, -4.2808], [-7.652, 5.7376, -6.4207], [-5.7365, 3.8217, -6.4206], [-1.9143, -1.9144, -8.5421], [-1.9117, -0.0011, -10.7016], [-0.001, -1.9118, -10.7019], [-5.7355, 5.7386, -0.0191], [-5.7268, 7.6494, -2.1669], [-3.8248, 5.7474, -2.1671], [1.9122, -1.9119, -8.5604], [1.912, -0.0001, -10.7098], [3.8253, -1.9115, -10.7019], [-1.9142, 5.7389, -0.0196], [-1.9227, 7.6495, -2.167], [0.0028, 5.7376, -2.141], [-5.7352, -1.9142, -8.5422], [-5.7378, -0.001, -10.7018], [-3.8247, -1.9127, -10.6936], [-9.5615, 5.7364, -0.001], [-9.5614, 7.6494, -2.1387], [-7.652, 5.7374, -2.1412], [-1.912, 1.9122, -8.5601], [-1.9117, 3.8255, -10.7019], [-0.0003, 1.9123, -10.7098], [1.9121, 1.9121, -8.5726], [1.9121, 3.8244, -10.7101], [3.8244, 1.9121, -10.7098], [-5.7376, 1.9121, -8.5604], [-5.7379, 3.8253, -10.7018], [-3.8246, 1.9122, -10.7016], [-3.8249, -3.8248, -8.551], [-0.0013, -3.8249, -8.5594], [3.8258, -3.8247, -8.5595], [-5.7521, -1.8965, -4.2802], [-3.8247, -0.0015, -8.5591], [-1.8963, -1.8968, -4.2803], [0.002, 0.002, -8.5637], [1.9123, -1.9215, -4.2807], [3.8223, 0.002, -8.5639], [-7.6518, 0.0024, 0.0026], [-5.7278, 1.9122, -4.2809], [-3.8249, 3.8257, -8.5595], [-3.8246, -0.0012, -0.0022], [-1.921, 1.9128, -4.2808], [0.0021, 3.8224, -8.5641], [0.0021, 0.0022, 0.0026], [1.9121, 1.9125, -4.2808], [3.8223, 3.8221, -8.5641], [-7.6517, 3.8221, 0.0024], [-5.7528, 5.7217, -4.281], [-3.8248, 3.826, -0.0024], [-1.897, 5.7215, -4.2806], [0.0023, 3.8226, 0.0025], [1.9128, 5.7464, -4.2807], [-7.6481, 7.6492, -0.0019], [-3.825, 7.649, -0.0096], [-0.001, 7.6491, -0.0018]]}}, {"defect": "Al vacancy", "stoichiometric": {"effective formation energy, eV": {"r²SCAN": 2.65, "PBEsol": 2.59, "RPBE": 2.38}, "log10 of its share of the sites at 400 °C": {"r²SCAN": -18.6, "PBEsol": -18.1, "RPBE": -16.5}}, "0.2 at.% more Al": {"effective formation energy, eV": {"r²SCAN": 2.98, "PBEsol": 2.9, "RPBE": 2.68}, "log10 of its share of the sites at 400 °C": {"r²SCAN": -20.4, "PBEsol": -19.8, "RPBE": -18.1}}, "0.2 at.% more Ti": {"effective formation energy, eV": {"r²SCAN": 2.31, "PBEsol": 2.27, "RPBE": 2.07}, "log10 of its share of the sites at 400 °C": {"r²SCAN": -16.8, "PBEsol": -16.5, "RPBE": -15.0}}, "r²SCAN relaxation volume": -2.2, "in r²SCAN": {"parts": [{"part": "Al vacancy", "site's multiplicity and symmetry": "4, -4m2", "neighbours": {"Al": "4 at 2.65, 4 at 2.82", "Ti": "4 at 2.88"}, "neighbours in the perfect cell": {"Al": "4 at 2.70, 4 at 2.87", "Ti": "4 at 2.87"}, "neighbours' mean Bader charges": {"Al": -0.31, "Ti": 0.87}}]}}, {"defect": "Ti vacancy", "stoichiometric": {"effective formation energy, eV": {"r²SCAN": 1.49, "PBEsol": 1.47, "RPBE": 1.3}, "log10 of its share of the sites at 400 °C": {"r²SCAN": -10.9, "PBEsol": -10.8, "RPBE": -9.6}}, "0.2 at.% more Al": {"effective formation energy, eV": {"r²SCAN": 0.48, "PBEsol": 0.51, "RPBE": 0.39}, "log10 of its share of the sites at 400 °C": {"r²SCAN": -5.6, "PBEsol": -5.9, "RPBE": -4.9}}, "0.2 at.% more Ti": {"effective formation energy, eV": {"r²SCAN": 2.49, "PBEsol": 2.42, "RPBE": 2.23}, "log10 of its share of the sites at 400 °C": {"r²SCAN": -16.2, "PBEsol": -15.7, "RPBE": -14.2}}, "r²SCAN relaxation volume": -2.3, "in r²SCAN": {"parts": [{"part": "Ti vacancy", "neighbours": {"Al": "4 at 2.55, 8 at 2.91"}, "neighbours in the perfect cell": {"Al": "4 at 2.70, 8 at 2.87"}, "neighbours' mean Bader charges": {"Al": -0.29}}]}, "structure": {"elements, in order": "Al81Ti26", "positions": [[-3.8245, 7.6491, -4.3097], [-3.8246, -1.8676, -6.4016], [-1.8667, 7.6492, -6.402], [0.0062, 7.6492, -4.2882], [0.003, -1.9033, -6.4291], [1.9123, 7.6496, -6.421], [-7.6554, 7.6491, -4.2882], [-7.6521, -1.9036, -6.4287], [-5.782, 7.6489, -6.402], [-5.7387, 9.5629, 0.0013], [-5.7342, 0.0025, -2.1405], [-3.8248, 9.5595, -2.1449], [-3.8245, 0.0052, -4.2881], [-3.8247, 1.9127, -6.4208], [-1.9041, 0.0029, -6.4289], [-1.9108, 9.5631, 0.0012], [-1.9153, 0.0023, -2.1403], [0.003, 9.5591, -2.1402], [-0.0015, -0.0016, -4.2819], [0.0014, 1.912, -6.4239], [1.9128, 0.0014, -6.424], [-9.5616, 9.556, 0.0077], [-9.5614, 0.0017, -2.1358], [-7.6519, 9.5587, -2.1403], [-7.6476, -0.0014, -4.2818], [-7.6504, 1.9127, -6.4241], [-5.7455, 0.0032, -6.4288], [-2.0178, 5.8441, -8.5627], [-1.8675, -3.8244, -10.7214], [0.003, 5.7287, -10.694], [-5.7311, 1.9124, 0.0075], [-5.7341, 3.822, -2.1404], [-3.8247, 1.9123, -2.1404], [-3.8245, 3.8192, -4.2882], [-3.824, 5.6912, -6.4026], [-1.9033, 3.8216, -6.4292], [1.9115, 5.7423, -8.5608], [1.9125, -3.8241, -10.7022], [3.8211, 5.7284, -10.6941], [-1.9183, 1.9122, 0.0075], [-1.9149, 3.8217, -2.1404], [0.0016, 1.9119, -2.1359], [-0.0017, 3.8257, -4.2819], [0.0026, 5.7283, -6.4294], [1.9122, 3.8232, -6.4238], [-5.6304, 5.8429, -8.5624], [-5.7826, -3.8246, -10.7209], [-3.8245, 5.6921, -10.721], [-9.5618, 1.9125, 0.0286], [-9.5619, 3.8225, -2.136], [-7.6507, 1.9125, -2.136], [-7.6475, 3.8258, -4.2821], [-7.6523, 5.7284, -6.4292], [-5.7457, 3.8223, -6.4293], [-2.019, -2.0178, -8.5609], [-1.9041, 0.0027, -10.6937], [0.0027, -1.9035, -10.6938], [-5.7385, 5.7355, 0.0012], [-5.7353, 7.6488, -2.1449], [-3.8242, 5.7386, -2.1449], [1.9131, -1.916, -8.562], [1.9126, 0.0015, -10.6991], [3.8223, -1.9035, -10.6936], [-1.9106, 5.7356, 0.0014], [-1.9137, 7.6493, -2.1447], [0.0028, 5.7395, -2.1403], [-5.631, -2.0184, -8.5602], [-5.7455, 0.003, -10.6934], [-3.825, -1.8672, -10.7202], [-9.5617, 5.7424, 0.0077], [-9.5616, 7.6492, -2.1403], [-7.6522, 5.7393, -2.1405], [-1.9165, 1.912, -8.5613], [-1.9035, 3.8217, -10.6941], [0.0011, 1.9121, -10.6989], [1.9124, 1.9121, -8.5615], [1.912, 3.8233, -10.6989], [3.8235, 1.9129, -10.699], [-5.7328, 1.9138, -8.5614], [-5.7457, 3.8223, -10.6938], [-3.8247, 1.9128, -10.7018], [-0.0034, -3.8231, -8.5617], [3.8281, -3.8248, -8.5615], [-5.7336, -1.916, -4.2926], [-3.8253, -0.0028, -8.5612], [-1.9155, -1.9162, -4.2926], [-0.0162, -0.0162, -8.5615], [1.9125, -1.9075, -4.276], [3.8413, -0.0156, -8.5615], [-7.6528, 0.0036, 0.0118], [-5.7413, 1.912, -4.2761], [-3.8235, 3.8284, -8.5615], [-3.8249, -0.005, -0.0048], [-1.9077, 1.9119, -4.2759], [-0.0161, 3.8408, -8.5615], [0.0034, 0.0036, 0.0121], [1.9124, 1.9121, -4.2747], [3.8401, 3.8416, -8.5615], [-7.6527, 3.8211, 0.0119], [-5.7335, 5.7404, -4.2932], [-3.8246, 3.8296, -0.0049], [-1.9155, 5.7404, -4.2928], [0.0035, 3.821, 0.0122], [1.9123, 5.7317, -4.276], [-7.6447, 7.6492, -0.0047], [-3.8248, 7.6493, -0.006], [-0.0046, 7.6494, -0.0046]]}}, {"defect": "Al on Ti's site", "stoichiometric": {"effective formation energy, eV": {"r²SCAN": 1.34, "PBEsol": 1.27, "RPBE": 1.22}, "log10 of its share of the sites at 400 °C": {"r²SCAN": -9.8, "PBEsol": -9.3, "RPBE": -9.0}}, "0.2 at.% more Al": {"effective formation energy, eV": {"r²SCAN": 0.0, "PBEsol": 0.0, "RPBE": 0.0}, "log10 of its share of the sites at 400 °C": {"r²SCAN": -2.7, "PBEsol": -2.7, "RPBE": -2.7}}, "0.2 at.% more Ti": {"effective formation energy, eV": {"r²SCAN": 2.68, "PBEsol": 2.54, "RPBE": 2.45}, "log10 of its share of the sites at 400 °C": {"r²SCAN": -16.8, "PBEsol": -15.9, "RPBE": -15.2}}, "r²SCAN relaxation volume": 1.8, "in r²SCAN": {"parts": [{"part": "Al on Ti's site", "neighbours": {"Al": "4 at 2.74, 8 at 2.90"}, "Bader charge": 0.11, "Bader volume": 15.9}]}, "structure": {"elements, in order": "Al82Ti26", "positions": [[-3.8248, 7.6495, -4.3065], [-3.8247, -1.8681, -6.426], [-1.8683, 7.6495, -6.4264], [0.0073, 7.6494, -4.2812], [0.0104, -1.8999, -6.4254], [1.9124, 7.6493, -6.4232], [-7.6565, 7.6493, -4.2807], [-7.6597, -1.8998, -6.4253], [-5.7812, 7.6494, -6.426], [-5.7384, 9.5632, -0.0074], [-5.7354, 0.0016, -2.1402], [-3.8247, 9.5601, -2.1481], [-3.8247, 0.0073, -4.2806], [-3.8246, 1.9123, -6.4231], [-1.8999, 0.0104, -6.4253], [-1.9108, 9.5631, -0.0075], [-1.9138, 0.0015, -2.1404], [0.0016, 9.5601, -2.1403], [-0.0014, -0.0014, -4.2732], [0.0065, 1.9123, -6.4143], [1.9123, 0.0066, -6.4143], [-9.5615, 9.5544, 0.0005], [-9.5616, 0.0016, -2.1325], [-7.6509, 9.5602, -2.1402], [-7.648, -0.0013, -4.273], [-7.6559, 1.9123, -6.4142], [-5.7494, 0.0105, -6.4253], [-1.8867, 5.7114, -8.5614], [-1.8683, -3.8245, -10.6964], [0.0104, 5.7245, -10.6974], [-5.7297, 1.9123, 0.0005], [-5.7353, 3.8231, -2.1403], [-3.8246, 1.9124, -2.1403], [-3.8246, 3.8175, -4.2812], [-3.8247, 5.6932, -6.4264], [-1.8999, 3.8143, -6.4255], [1.9125, 5.7328, -8.5614], [1.9124, -3.8247, -10.6997], [3.8143, 5.7245, -10.6974], [-1.9194, 1.9123, 0.0001], [-1.9139, 3.8232, -2.1405], [0.0015, 1.9124, -2.1326], [-0.0015, 3.8262, -4.2734], [0.0104, 5.7245, -6.4254], [1.9124, 3.8181, -6.4143], [-5.7627, 5.7111, -8.5613], [-5.7811, -3.8246, -10.6968], [-3.8247, 5.693, -10.6964], [-9.5617, 1.9125, 0.0258], [-9.5617, 3.8232, -2.1327], [-7.6508, 1.9125, -2.1325], [-7.6478, 3.8261, -4.2732], [-7.6597, 5.7245, -6.4253], [-5.7494, 3.8143, -6.4254], [-1.8863, -1.8868, -8.5614], [-1.8998, 0.0103, -10.6975], [0.0105, -1.8999, -10.6975], [-5.7383, 5.7355, -0.0075], [-5.7354, 7.6494, -2.1481], [-3.8247, 5.7386, -2.1482], [1.9123, -1.9083, -8.5615], [1.9124, 0.0066, -10.7087], [3.8144, -1.8999, -10.6977], [-1.9109, 5.7356, -0.0077], [-1.9138, 7.6494, -2.1482], [0.0015, 5.7386, -2.1405], [-5.7631, -1.8861, -8.5615], [-5.7494, 0.0104, -10.6976], [-3.8247, -1.8682, -10.6969], [-9.5616, 5.7442, 0.0], [-9.5617, 7.6494, -2.1403], [-7.6509, 5.7385, -2.1403], [-1.9082, 1.9124, -8.5614], [-1.8998, 3.8142, -10.6974], [0.0066, 1.9123, -10.7086], [1.9124, 1.9122, -8.5614], [1.9124, 3.8181, -10.7086], [3.8181, 1.9123, -10.7086], [-5.7409, 1.9121, -8.5614], [-5.7494, 3.8143, -10.6974], [-3.8245, 1.9124, -10.6997], [-3.8253, -3.824, -8.5615], [0.0097, -3.8249, -8.5614], [3.8153, -3.8246, -8.5615], [-5.7297, -1.9195, -4.3048], [-3.8244, 0.0093, -8.5615], [-1.9197, -1.9196, -4.305], [0.0166, 0.0165, -8.5615], [1.9124, -1.907, -4.2756], [3.8081, 0.0166, -8.5615], [-7.6568, 0.0075, 0.0244], [-5.7422, 1.9123, -4.2755], [-3.8246, 3.815, -8.5613], [-3.8245, -0.0053, -0.0051], [-1.9071, 1.9123, -4.2756], [0.0165, 3.8082, -8.5614], [0.0075, 0.0073, 0.0243], [1.9123, 1.9124, -4.2666], [3.8083, 3.808, -8.5614], [-7.6566, 3.8173, 0.0243], [-5.7296, 5.7444, -4.305], [-3.8245, 3.8299, -0.0052], [-1.9198, 5.7446, -4.3051], [0.0073, 3.8174, 0.0242], [1.9124, 5.7318, -4.2755], [-7.644, 7.6493, -0.0051], [-3.8246, 7.6494, -0.0141], [-0.0052, 7.6493, -0.0052]]}}, {"defect": "Ti on Al's site", "stoichiometric": {"effective formation energy, eV": {"r²SCAN": 1.34, "PBEsol": 1.27, "RPBE": 1.23}, "log10 of its share of the sites at 400 °C": {"r²SCAN": -9.8, "PBEsol": -9.3, "RPBE": -8.9}}, "0.2 at.% more Al": {"effective formation energy, eV": {"r²SCAN": 2.68, "PBEsol": 2.54, "RPBE": 2.45}, "log10 of its share of the sites at 400 °C": {"r²SCAN": -16.8, "PBEsol": -15.9, "RPBE": -15.2}}, "0.2 at.% more Ti": {"effective formation energy, eV": {"r²SCAN": 0.0, "PBEsol": 0.0, "RPBE": 0.0}, "log10 of its share of the sites at 400 °C": {"r²SCAN": -2.7, "PBEsol": -2.7, "RPBE": -2.7}}, "r²SCAN relaxation volume": 2.6, "in r²SCAN": {"parts": [{"part": "Ti on Al's site", "site's multiplicity and symmetry": "2, 4/mmm", "neighbours": {"Ti": "4 at 2.77", "Al": "8 at 2.86"}, "Bader charge": 0.7, "Bader volume": 13.3, "moment": 0.56}]}, "structure": {"elements, in order": "Al80Ti28", "positions": [[-3.8243, -1.8977, -6.3937], [-1.8974, 7.6487, -6.3942], [0.0045, 7.6491, -4.281], [0.0115, -1.906, -6.4253], [1.9126, 7.6495, -6.4283], [-7.6543, 7.6495, -4.2809], [-7.6607, -1.9057, -6.4253], [-5.7517, 7.6495, -6.3941], [-5.7382, 9.5631, -0.0125], [-5.7432, 0.012, -2.1359], [-3.8247, 9.5761, -2.1669], [-3.8247, 0.0045, -4.2791], [-3.8243, 1.9121, -6.4283], [-1.9058, 0.0116, -6.4251], [-1.9109, 9.5627, -0.0116], [-1.9059, 0.0116, -2.1358], [0.0116, 9.5677, -2.136], [0.0154, 0.0157, -4.2808], [0.0074, 1.9125, -6.4301], [1.9119, 0.0076, -6.4302], [-9.5616, 9.5602, 0.0034], [-9.562, 0.0076, -2.1313], [-7.6609, 9.5684, -2.1361], [-7.6648, 0.0155, -4.2812], [-7.6569, 1.912, -6.4301], [-5.743, 0.0117, -6.4251], [-1.911, 5.7357, -8.55], [-1.9123, -3.825, -10.6906], [0.0004, 5.737, -10.7018], [-5.7351, 1.9124, 0.0037], [-5.743, 3.813, -2.1362], [-3.8243, 1.9128, -2.1329], [-3.8249, 3.8198, -4.2815], [-3.8251, 5.7226, -6.3941], [-1.9059, 3.8135, -6.4255], [1.9125, 5.7386, -8.5648], [1.9126, -3.8246, -10.7017], [3.8248, 5.7369, -10.7017], [-1.9139, 1.9126, 0.0036], [-1.9061, 3.8135, -2.1362], [0.0074, 1.9127, -2.1313], [0.0156, 3.8096, -4.2809], [0.012, 5.7304, -6.4253], [1.9126, 3.817, -6.43], [-5.7384, 5.7355, -8.5497], [-5.7372, -3.8245, -10.6907], [-3.825, 5.7368, -10.6906], [-9.5617, 1.9123, 0.0197], [-9.5615, 3.8173, -2.1314], [-7.6569, 1.9122, -2.1314], [-7.6644, 3.8094, -4.2805], [-7.6609, 5.7304, -6.4256], [-5.7436, 3.8126, -6.4255], [-1.911, -1.9112, -8.5499], [-1.9123, 0.0, -10.7017], [-0.0001, -1.9126, -10.7018], [-5.7385, 5.7357, -0.0118], [-5.7513, 7.6497, -2.1677], [-3.8249, 5.7228, -2.1677], [1.9124, -1.914, -8.565], [1.9121, -0.0001, -10.713], [3.8247, -1.912, -10.7019], [-1.911, 5.7358, -0.0128], [-1.8982, 7.6494, -2.1673], [0.0118, 5.731, -2.1363], [-5.7381, -1.9107, -8.5499], [-5.7368, 0.0001, -10.7018], [-3.8245, -1.9123, -10.6908], [-9.5614, 5.7386, 0.0033], [-9.5614, 7.6496, -2.133], [-7.6607, 5.731, -2.136], [-1.9138, 1.9124, -8.5645], [-1.9123, 3.825, -10.7018], [-0.0002, 1.9125, -10.713], [1.9122, 1.9123, -8.5816], [1.9124, 3.8246, -10.7131], [3.8248, 1.912, -10.7131], [-5.7353, 1.9121, -8.5648], [-5.737, 3.8245, -10.7017], [-3.8244, 1.9124, -10.7017], [-3.8248, -3.8247, -8.5312], [-0.0052, -3.8248, -8.5527], [3.8302, -3.8245, -8.5527], [-5.7827, -1.8667, -4.2807], [-3.8244, -0.0053, -8.5526], [-1.8663, -1.8664, -4.2807], [0.0021, 0.002, -8.569], [1.9121, -1.91, -4.2807], [3.8224, 0.0021, -8.569], [-7.6513, 0.0022, 0.0076], [-5.7391, 1.9123, -4.2806], [-3.8247, 3.8299, -8.5527], [-3.8243, -0.0052, -0.0085], [-1.9101, 1.9125, -4.2806], [0.0023, 3.8227, -8.5691], [0.0019, 0.0021, 0.0076], [1.9123, 1.9124, -4.2807], [3.8225, 3.8222, -8.5691], [-7.6513, 3.8224, 0.0075], [-5.7823, 5.6919, -4.2814], [-3.8248, 3.8301, -0.0086], [-1.8671, 5.6911, -4.281], [0.0022, 3.8228, 0.0075], [1.9124, 5.7349, -4.2806], [-7.6441, 7.6495, -0.0085], [-3.8248, 7.6493, -0.0298], [-0.005, 7.6492, -0.0085], [-3.8245, 7.6495, -4.2803]]}}, {"defect": "Ti on Al's site", "stoichiometric": {"effective formation energy, eV": {"r²SCAN": 1.85, "PBEsol": 1.73, "RPBE": 1.65}, "log10 of its share of the sites at 400 °C": {"r²SCAN": -12.8, "PBEsol": -12.0, "RPBE": -11.3}}, "0.2 at.% more Al": {"effective formation energy, eV": {"r²SCAN": 3.18, "PBEsol": 3.0, "RPBE": 2.87}, "log10 of its share of the sites at 400 °C": {"r²SCAN": -19.9, "PBEsol": -18.6, "RPBE": -17.6}}, "0.2 at.% more Ti": {"effective formation energy, eV": {"r²SCAN": 0.5, "PBEsol": 0.45, "RPBE": 0.42}, "log10 of its share of the sites at 400 °C": {"r²SCAN": -5.8, "PBEsol": -5.4, "RPBE": -5.1}}, "r²SCAN relaxation volume": 3.8, "in r²SCAN": {"parts": [{"part": "Ti on Al's site", "site's multiplicity and symmetry": "4, -4m2", "neighbours": {"Al": "4 at 2.72, 4 at 2.85", "Ti": "4 at 2.86"}, "Bader charge": 0.82, "Bader volume": 12.6}]}}, {"defect": "Al interstitial", "stoichiometric": {"effective formation energy, eV": {"r²SCAN": 2.26, "PBEsol": 2.33, "RPBE": 2.13}, "log10 of its share of the sites at 400 °C": {"r²SCAN": -16.1, "PBEsol": -16.6, "RPBE": -15.1}}, "0.2 at.% more Al": {"effective formation energy, eV": {"r²SCAN": 1.92, "PBEsol": 2.01, "RPBE": 1.82}, "log10 of its share of the sites at 400 °C": {"r²SCAN": -14.3, "PBEsol": -15.0, "RPBE": -13.6}}, "0.2 at.% more Ti": {"effective formation energy, eV": {"r²SCAN": 2.59, "PBEsol": 2.65, "RPBE": 2.43}, "log10 of its share of the sites at 400 °C": {"r²SCAN": -17.9, "PBEsol": -18.3, "RPBE": -16.7}}, "r²SCAN relaxation volume": 22.0, "in r²SCAN": {"parts": [{"part": "Al interstitial", "neighbours": {"Al": "1 at 2.31, 4 at 2.42", "Ti": "4 at 2.84"}}], "dumbbell": "Al and Al share Al's site, 2.31 Å apart along about ⟨001⟩.", "other atoms far off any site, with that distance": [["Al", 1.16]]}, "structure": {"elements, in order": "Al82Ti27", "positions": [[-3.8457, 7.6283, -4.2367], [-1.9123, 7.4197, -6.281], [0.021, 7.6283, -4.2367], [0.2297, -1.9123, -6.281], [1.9461, 7.6065, -6.4137], [-7.6493, 7.6365, -4.268], [-7.6494, -1.9123, -6.4178], [-5.7707, 7.6066, -6.4137], [-5.7242, 9.5616, -0.0128], [-5.7374, -0.0004, -2.1403], [-3.8225, 9.5617, -2.1466], [-3.8458, 0.0212, -4.2367], [-3.8675, 1.9461, -6.4137], [-1.9123, 0.2297, -6.281], [-1.9123, 9.5617, -0.0158], [-1.9123, -0.0021, -2.1465], [-0.0022, 9.5617, -2.1465], [0.0211, 0.0212, -4.2367], [0.0428, 1.9461, -6.4137], [1.9462, 0.0428, -6.4136], [-9.5745, 9.5616, -0.0128], [-9.5613, -0.0004, -2.1404], [-7.6494, 9.5616, -2.1404], [-7.6494, 0.0129, -4.2679], [-7.6493, 1.9291, -6.4256], [-5.7708, 0.0428, -6.4136], [-1.9124, 5.7236, -8.5614], [-1.9124, -4.0545, -10.842], [0.0427, 5.7032, -10.7093], [-5.716, 1.8913, -0.0439], [-5.7392, 3.8247, -2.1342], [-3.8243, 1.9127, -2.1404], [-3.8375, 3.8247, -4.2679], [-3.8674, 5.7032, -6.4137], [-1.9124, 3.8246, -6.4178], [1.8974, 5.7519, -8.5615], [1.9461, -3.8675, -10.7092], [3.8247, 5.7203, -10.6973], [-1.9123, 1.8995, -0.0127], [-1.9123, 3.8246, -2.1404], [-0.0004, 1.9127, -2.1404], [0.0128, 3.8247, -4.268], [0.0427, 5.7032, -6.4137], [1.929, 3.8247, -6.4257], [-5.722, 5.7518, -8.5615], [-5.7707, -3.8675, -10.7092], [-3.8674, 5.7031, -10.7093], [-9.5827, 1.8913, -0.044], [-9.5595, 3.8247, -2.1342], [-7.6494, 1.9145, -2.1342], [-7.6494, 3.8248, -4.265], [-7.6493, 5.7203, -6.4256], [-5.7537, 3.8247, -6.4256], [-1.9124, -1.9124, -9.7177], [-1.9123, 0.2297, -10.8419], [0.2298, -1.9124, -10.8419], [-5.7159, 5.758, -0.044], [-5.7374, 7.6497, -2.1404], [-3.8243, 5.7366, -2.1404], [1.9257, -1.9124, -8.5614], [1.9462, 0.0427, -10.7092], [3.8247, -1.9124, -10.7051], [-1.9124, 5.7498, -0.0128], [-1.9124, 7.6515, -2.1465], [-0.0005, 5.7366, -2.1404], [-5.7504, -1.9123, -8.5614], [-5.7709, 0.0428, -10.7092], [-4.0545, -1.9122, -10.8419], [-9.5828, 5.7581, -0.0441], [-9.5613, 7.6497, -2.1404], [-7.6493, 5.7348, -2.1342], [-1.9123, 1.9256, -8.5615], [-1.9123, 3.8246, -10.7052], [0.0429, 1.9461, -10.7092], [1.8975, 1.8974, -8.5614], [1.929, 3.8247, -10.6973], [3.8246, 1.9291, -10.6973], [-5.7221, 1.8974, -8.5614], [-5.7537, 3.8246, -10.6973], [-3.8675, 1.946, -10.7092], [-1.9123, -1.9123, -7.4053], [-4.0543, -1.9123, -6.2809], [-3.7498, -3.7497, -8.5615], [-0.0749, -3.7498, -8.5615], [3.8247, -3.83, -8.5615], [-5.7611, -1.9123, -4.2584], [-3.7498, -0.0749, -8.5614], [-1.9124, -1.9122, -4.331], [-0.0748, -0.075, -8.5615], [1.9363, -1.9123, -4.2583], [3.8246, 0.0052, -8.5615], [-7.6493, -0.0241, -0.0224], [-5.7514, 1.9267, -4.2729], [-3.8298, 3.8245, -8.5615], [-3.8104, -0.0143, -0.0079], [-1.9123, 1.9364, -4.2584], [0.0052, 3.8246, -8.5615], [-0.0143, -0.0143, -0.0079], [1.9266, 1.9267, -4.2729], [3.8247, 3.8247, -8.5615], [-7.6494, 3.8247, 0.0503], [-5.7513, 5.7227, -4.2729], [-3.8007, 3.8246, -0.0224], [-1.9124, 5.713, -4.2584], [-0.024, 3.8246, -0.0224], [1.9266, 5.7228, -4.2729], [-7.6493, 7.6732, -0.0224], [-3.8103, 7.6636, -0.0079], [-0.0144, 7.6636, -0.0079]]}}, {"defect": "Ti on Al's site and Al interstitial, which the Ti interstitial can turn into", "stoichiometric": {"effective formation energy, eV": {"r²SCAN": 3.57, "PBEsol": 3.57, "RPBE": 3.32}, "log10 of its share of the sites at 400 °C": {"r²SCAN": -24.2, "PBEsol": -24.1, "RPBE": -22.2}}, "0.2 at.% more Al": {"effective formation energy, eV": {"r²SCAN": 4.57, "PBEsol": 4.52, "RPBE": 4.24}, "log10 of its share of the sites at 400 °C": {"r²SCAN": -29.5, "PBEsol": -29.1, "RPBE": -26.9}}, "0.2 at.% more Ti": {"effective formation energy, eV": {"r²SCAN": 2.57, "PBEsol": 2.61, "RPBE": 2.4}, "log10 of its share of the sites at 400 °C": {"r²SCAN": -18.9, "PBEsol": -19.2, "RPBE": -17.6}}, "r²SCAN relaxation volume": 24.6, "in r²SCAN": {"parts": [{"part": "Ti on Al's site", "site's multiplicity and symmetry": "2, 4/mmm", "neighbours": {"Ti": "1 at 2.75, 2 at 2.79, 1 at 2.81", "Al": "2 at 2.81, 4 at 2.83, 2 at 2.89"}, "moment": 0.47}, {"part": "Al interstitial", "neighbours": {"Al": "1 at 2.31, 4 at 2.42", "Ti": "4 at 2.84"}}], "dumbbell": "Al and Al share Al's site, 2.32 Å apart along about ⟨001⟩.", "the parts' distances from each other, from an antisite's lattice site": [4.12], "other atoms far off any site, with that distance": [["Al", 1.15]]}, "structure": {"elements, in order": "Al81Ti28", "positions": [[-3.8248, -1.8926, -6.3982], [-1.8989, 7.6487, -6.3851], [0.0321, 7.6686, -4.3295], [0.0129, -1.9062, -6.4265], [1.9139, 7.6478, -6.43], [-5.7771, 7.689, -2.1799], [-7.662, -1.9018, -6.4338], [-5.7568, 7.6495, -6.3982], [-5.7221, 9.5468, -0.0151], [-5.7579, 0.0082, -2.1326], [-3.8644, 9.6018, -2.1799], [-3.8356, 0.0019, -4.2967], [-3.8232, 1.9107, -6.43], [-1.9029, 0.0124, -6.4284], [-1.9097, 9.5755, -0.0143], [-1.9069, 0.01, -2.1402], [0.0508, 9.601, -2.1453], [0.0309, 0.0165, -4.2927], [0.0064, 1.9139, -6.4311], [1.9137, 0.0087, -6.4379], [-9.5754, 9.5457, 0.0025], [-9.5448, 0.0072, -2.1267], [-7.6576, 9.5825, -2.1327], [-7.6663, 0.0168, -4.2957], [-7.6581, 1.9108, -6.4379], [-5.7475, 0.0126, -6.4338], [-1.9116, 5.7363, -8.5325], [-1.9121, -3.8423, -10.695], [-0.0167, 5.7367, -10.7064], [-5.7209, 1.9262, 0.0025], [-5.7764, 3.7738, -2.1454], [-3.8688, 1.8774, -2.1417], [-3.8442, 3.7923, -4.3297], [-3.8241, 5.7235, -6.3852], [-1.9059, 3.8173, -6.4183], [1.8997, 5.7376, -8.5535], [1.8696, -3.8591, -10.6946], [3.8252, 5.7367, -10.6996], [-1.9139, 1.8984, 0.0031], [-1.9135, 3.5862, -2.2761], [0.0486, 1.88, -2.1379], [0.0319, 3.7927, -4.3194], [0.0073, 5.7305, -6.4183], [1.9107, 3.8181, -6.4311], [-5.7252, 5.7355, -8.5378], [-5.6932, -3.8591, -10.6832], [-3.8069, 5.7369, -10.6949], [-9.5765, 1.9272, 0.0205], [-9.5293, 3.7759, -2.1379], [-7.6565, 1.8954, -2.1267], [-7.6659, 3.7936, -4.2927], [-7.6618, 5.7276, -6.4285], [-5.7431, 3.8117, -6.4265], [-1.9108, -1.9241, -8.5378], [-1.9119, -0.0005, -10.6996], [-0.0343, -1.9565, -10.6944], [-5.7507, 5.7345, -0.0145], [-4.0566, 5.7193, -2.3093], [-1.9116, 5.7363, -1.1674], [1.8912, -1.9341, -8.5228], [1.683, -0.0018, -10.5739], [3.8262, -2.1427, -10.5614], [-1.9094, 5.7342, 1.1473], [-1.8949, 7.8813, -2.3093], [0.2386, 5.7381, -2.276], [-5.7185, -1.9307, -8.5076], [-5.5065, -0.0015, -10.5614], [-3.7901, -1.956, -10.6832], [-9.5477, 5.7386, 0.0032], [-9.5267, 7.6934, -2.1416], [-7.6594, 5.7315, -2.1402], [-1.9129, 1.925, -8.5536], [-1.9119, 3.8415, -10.7065], [-0.033, 1.9546, -10.7051], [1.8906, 1.934, -8.541], [1.8701, 3.8579, -10.7051], [3.8266, 2.1418, -10.5739], [-5.7152, 1.9335, -8.5226], [-5.6927, 3.859, -10.6944], [-3.7902, 1.9551, -10.6945], [-7.6513, 7.6602, -4.2968], [-3.8115, -3.8378, -8.5167], [-0.0187, -3.8389, -8.5456], [3.8303, -3.848, -8.5324], [-5.7978, -1.8515, -4.2925], [-3.8012, -0.0056, -8.5323], [-1.8587, -1.841, -4.3058], [-0.0211, 0.0022, -8.5486], [1.929, -1.8958, -4.2895], [3.8219, 0.0027, -8.6217], [-7.6506, 0.0014, 0.0071], [-5.7537, 1.8955, -4.2896], [-3.8104, 3.8433, -8.5456], [-3.8295, -0.0066, -0.0095], [-1.909, 1.8858, -4.3046], [-0.0127, 3.8374, -8.5628], [0.0075, 0.0014, 0.0075], [1.9243, 1.9002, -4.288], [3.8224, 3.8459, -8.5486], [-7.6506, 3.8172, 0.0075], [-5.8085, 5.6832, -4.3058], [-3.7499, 3.9023, -0.0091], [-1.8707, 5.6952, -4.23], [-0.0737, 3.8985, 0.0053], [1.9387, 5.7335, -4.3046], [-7.6427, 7.6542, -0.0095], [-3.7499, 7.5747, -0.0262], [-0.0775, 7.5747, -0.009], [-3.8537, 7.6781, -4.3348]]}}, {"defect": "Ti on Al's site and Al interstitial, which the Ti interstitial can turn into", "stoichiometric": {"effective formation energy, eV": {"r²SCAN": 4.16, "PBEsol": 4.09, "RPBE": 3.81}, "log10 of its share of the sites at 400 °C": {"r²SCAN": -28.0, "PBEsol": -27.5, "RPBE": -25.4}}, "0.2 at.% more Al": {"effective formation energy, eV": {"r²SCAN": 5.16, "PBEsol": 5.04, "RPBE": 4.73}, "log10 of its share of the sites at 400 °C": {"r²SCAN": -33.4, "PBEsol": -32.5, "RPBE": -30.1}}, "0.2 at.% more Ti": {"effective formation energy, eV": {"r²SCAN": 3.15, "PBEsol": 3.13, "RPBE": 2.89}, "log10 of its share of the sites at 400 °C": {"r²SCAN": -22.8, "PBEsol": -22.6, "RPBE": -20.8}}, "r²SCAN relaxation volume": 26.1, "in r²SCAN": {"parts": [{"part": "Ti on Al's site", "site's multiplicity and symmetry": "4, -4m2", "neighbours": {"Al": "1 at 2.46, 2 at 2.65, 2 at 2.81, 1 at 2.84, 2 at 2.97", "Ti": "1 at 2.66, 1 at 2.87, 2 at 2.94"}}, {"part": "Al interstitial", "neighbours": {"Al": "1 at 2.31, 4 at 2.41", "Ti": "4 at 2.86"}}], "dumbbell": "Al and Al share Al's site, 2.31 Å apart along about ⟨001⟩.", "the parts' distances from each other, from an antisite's lattice site": [3.85], "other atoms far off any site, with that distance": [["Al", 1.11]]}}, {"defect": "Ti interstitial", "stoichiometric": {"effective formation energy, eV": {"r²SCAN": 4.84, "PBEsol": 4.61, "RPBE": 4.37}, "log10 of its share of the sites at 400 °C": {"r²SCAN": -33.3, "PBEsol": -31.6, "RPBE": -29.8}}, "0.2 at.% more Al": {"effective formation energy, eV": {"r²SCAN": 5.84, "PBEsol": 5.56, "RPBE": 5.28}, "log10 of its share of the sites at 400 °C": {"r²SCAN": -38.6, "PBEsol": -36.5, "RPBE": -34.5}}, "0.2 at.% more Ti": {"effective formation energy, eV": {"r²SCAN": 3.83, "PBEsol": 3.65, "RPBE": 3.44}, "log10 of its share of the sites at 400 °C": {"r²SCAN": -28.0, "PBEsol": -26.7, "RPBE": -25.1}}, "r²SCAN relaxation volume": 27.6, "in r²SCAN": {"parts": [{"part": "Ti interstitial", "neighbours": {"Al": "1 at 2.34, 4 at 2.48", "Ti": "4 at 2.78"}}], "dumbbell": "Ti and Al share Al's site, 2.34 Å apart along about ⟨001⟩.", "other atoms far off any site, with that distance": [["Al", 1.34]]}}], "doubts": ["Some of these results are doubtful; see the notes after them."], "notes_on_the_results": {"doubts": ["The search found other magnetic states, lower by up to 0.02 eV in r²SCAN. Their energies are used, but their structures weren't relaxed again. r²SCAN tends to overstate metals' magnetism."]}, "run_times": ["r²SCAN relaxation of the crystal, and its stresses in each functional, in our DFT code (4 atoms): 47 s on 16 vCPUs (AMD EPYC).", "r²SCAN relaxation in our DFT code (108 atoms): 7 s on 16 vCPUs (AMD EPYC).", "r²SCAN single point, with a search for lower electronic states, in our DFT code (108 atoms): 166 s on 16 vCPUs (AMD EPYC).", "PBEsol single point, with a search for lower electronic states, in our DFT code, 10 runs (107 to 109 atoms): 13 to 19 s each on one H200.", "RPBE single point, with a search for lower electronic states, in our DFT code, 10 runs (107 to 109 atoms): 12 to 18 s each on one H200.", "r²SCAN vibrations in our DFT code, 8 runs (107 to 109 atoms): 11 to 218 s each on one H200.", "search for forms on a learned potential, 6 runs (107 to 109 atoms): 25 to 210 s each on 16 vCPUs (AMD EPYC, Intel Xeon).", "r²SCAN single points on proposed structures in our DFT code, 6 runs (107 to 109 atoms): 7 to 14 s each on one H200.", "r²SCAN relaxation in our DFT code, 9 runs (107 to 109 atoms): 9 to 15 s each on one H200.", "r²SCAN single point, with a search for lower electronic states, in our DFT code, 9 runs (107 to 109 atoms): 17 to 28 s each on one H200."]}